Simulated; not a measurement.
{"material": "P6₃/mmc Co(0001) on P-4m2 CdZnTe₂(100) [zincblende (110)]", "family": "metals on semiconductors and insulators", "design": {"substrate": "CdZnTe2", "film": "Co", "fit": 1}, "method": "One abrupt interface between two stoichiometric slabs in vacuum, at 0 K, with the film strained to the substrate. Indices are on the axes of each space group's standard setting. Each crystal was relaxed beforehand in r²SCAN+rVV10 in VASP. The learned potential PET-MAD ranked its faces and endings, and with D3 chose the arrangement, and but for magnetic metals and some other magnets set the film's thinning and inner displacements and each slab's far face, which DFT holds as they are. r²SCAN+rVV10 in our DFT code (PAW, 480 eV, dipole correction) relaxed up to 6 Å on each side of the interface, and the same atoms of each slab alone, for up to three pairs of endings. The values are those of the pair with the highest work of separation less the cost of its two cuts, which is the potential's less what the bare slabs gain in DFT. Band edges are those of the unstrained bulk crystals in HSE06, plus any spin–orbit shift from r²SCAN in VASP, lined up by the atoms' potentials in each slab's middle, and followed to the interface along any field there.", "check_against_measurements": {"summary": "The barriers were compared with published measurements on 249 pairs, whatever face was measured and with a pair's two barriers related by its measured gap, and were 0.45 eV off for electrons and 0.53 for holes (root mean square), with the largest misses on wide gaps. Their differences between two substrates under one metal beat predicting none, though for electrons only narrowly without the gaps of over 5 eV, but those between two metals on one substrate didn't: they were 0.44 eV off against 0.38, though 70% of those measured at 0.2 eV or more had the right sign. The works were compared with those of 62 pairs, mostly from liquid drops on ceramics or glass and then raised by 28% (the median by which the solid metals' calculated surface energies exceed their liquids' measured surface tensions), and were 0.76 J/m² too high on average, most of all on nitrides, SiC and diamond, and their differences were worse than predicting none (1.04 against 0.54 J/m²). The dipole is unchecked. Where two metals' barriers were calculated to differ by 0.65 eV or more, the measured difference was typically a third of that, so a ranking of metals is the calculation's, and may not hold in real contacts. The 25 electron barriers that were calculated at 0.6 eV or less, with 1.5 eV or more for holes, were 0.5 eV too low on average. About a fifth of the library was added after this comparison: most of its magnets, ordered alloys and semimetals, every crystal of over 24 atoms, and those with Pr, Nd or a noble gas. Eleven electron barriers with those metals, seven of them Cr's, were then 0.77 eV off, or 0.43 without Cr on BN, which was 2.2 eV too low. Three more were stopped unfinished.", "properties": {"electron barrier": {"bar": "missed, with an error in a change of substrate of 0.63 eV, against a bar of 0.40 and 1.31 for predicting no change", "least_change_taken_as_resolved": "0.65 eV"}, "hole barrier": {"bar": "missed, with an error in a change of substrate of 0.80 eV, against a bar of 0.40 and 1.71 for predicting no change", "least_change_taken_as_resolved": "0.8 eV"}}, "failed": {"a barrier's change between two metals on one substrate": "an error of 0.44 eV, against a bar of 0.40 and 0.38 for predicting no change", "work of separation": "an error in a change of 1.04 J/m², against a bar of 0.45 and 0.54 for predicting no change"}}, "known_limit": "Against measurements of liquid metals on crystals with a gap, this method's works of separation did worse than predicting no change. They are those of ideal, clean faces, and can be many times the measured ones, above all on diamond, SiC and nitrides.", "warnings": ["Under this face, CdZnTe₂'s ordered cell has planes with unlike shares of Cd and Zn, where a random alloy's are alike. So its bare levels and the values belong to this ordering and ending, and needn't be the alloy's.", "CdZnTe₂ is a small ordered cell, which stands for a crystal whose mixed atoms are usually disordered. Its gap and band edges may differ from a random one's by a few tenths of an eV.", "Nothing tests how far the two crystals would react in time, or whether this interface could be grown. Other faces, endings or oxygen contents can give very different values."], "substrate": {"formula": "CdZnTe2", "space_group": "P-4m2", "lattice_lengths_A": [4.431, 4.431, 6.381], "face": "(100)", "cells_in_the_ending": 1, "outer_planes_before_relaxing": "ZnTe, CdTe at 2.2 Å", "on_the_relaxed_bare_face": "each element's outermost atom lies at a depth of 0.0 Å for Te, 0.8 Å for Zn and 2.3 Å for Cd", "hse06_gap_eV": 1.53, "r2scan_rvv10_gap_without_spin_orbit_coupling_eV": 1.36, "spin_orbit_coupling_included": true, "bare_ionisation_energy_eV": 5.42, "bare_electron_affinity_eV": 3.89}, "film": {"formula": "Co", "space_group": "P6_3/mmc", "lattice_lengths_A": [2.466, 2.466, 4.003], "face": "(0001)", "cells_in_the_ending": 1, "outer_planes_before_relaxing": "Co, Co at 2.0 Å", "note": "The lattice lengths are the unstrained crystal's, and the bare levels the strained film's.", "bare_work_function_eV": 5.15}, "fit": "11 cells of Co(0001) on 2 of CdZnTe₂(100), with [5-4-10] along [001], in 56.5 Å² and 106 atoms; the film is strained by +1.6% and −3.9% in the plane and +1.3% along its normal", "values": {"electron_barrier_eV": 0.46, "hole_barrier_eV": 1.07, "work_of_separation_J_per_m2": 1.42, "shortest_distance_across_A": 2.44, "interface_dipole_eV": 0.8}, "standard_errors": {"work_of_separation_J_per_m2": 0.01, "interface_dipole_eV": 0.05, "shortest_distance_across_A": 0.07}, "definitions": {"electron_barrier_eV": "The substrate's conduction edge less the Fermi level.", "hole_barrier_eV": "The Fermi level less the substrate's valence edge.", "work_of_separation_J_per_m2": "The energy to part the interface into two relaxed slabs, with the film still strained.", "shortest_distance_across_A": "The shortest distance between an atom of the substrate and one of the film.", "interface_dipole_eV": "How far joining raises the film's levels against the substrate's, from where a common vacuum level puts them.", "standard_errors": "Rough allowances for tied endings, a field in a slab, charge in r²SCAN's bands or a semimetal's gap on the k-mesh. They aren't statistical, and leave out the method's own error."}, "search": ["the learned potential PET-MAD, with D3's dispersion, relaxed 32 placings of 2 pairs of endings, and has a work of separation of 1.81 J/m² for this one", "CdZnTe₂ ends, before relaxing and in one cell of its face, in ZnTe, CdTe at 2.2 Å", "Co ends, before relaxing and in one cell of its face, in Co, Co at 2.0 Å", "CdZnTe₂'s indices are on its ordered cell's axes, and its (100) is the (110) face of its parent zincblende", "the potential has no spin, and was given Ni in place of Co", "in the search, ferromagnetic Co kept its bulk's structure throughout"], "other_endings": ["in the same DFT with CdZnTe₂ ending in CdTe, ZnTe at 2.2 Å, which ranks 0.02 J/m² behind: electron barrier 0.47 eV, hole barrier 1.06 eV, dipole +0.89 eV and work of separation 1.40 J/m², with a bare ionisation energy of 5.32 eV for CdZnTe₂ and Co–Te nearest across (its joined cell's furthest atom, of Cd, moved 0.57 Å)", "another pair of endings ties with the first, in this ranking or in the potential's alone, so its values could have come first"], "bonding": "shortest distance across 2.44 Å (Co–Zn, the film's atom first); contacts within 1.17 times their covalent radii and 0.7 Å of both atoms' shortest: Co–Zn 10.6 per nm² at 2.44–2.63 Å, Co–Te 10.6 per nm² at 2.55–2.74 Å", "structure": {"cell_A": [[0.0, 6.381, 0.0], [-8.861, 0.0, 0.0], [0.0, 0.0, 46.08]], "symbols": "Cd Te Zn Te Cd Te Zn Te Cd Te Zn Te Cd Te Zn Te Cd Te Zn Te Cd Te Zn Te Cd Te Zn Te Cd Te Zn Te Cd Te Zn Te Cd Te Zn Te Co Co Co Co Co Co Co Co Co Co Co Co Co Co Co Co Co Co Co Co Co Co Co Co Co Co Co Co Co Co Co Co Co Co Co Co Co Co Co Co Co Co Co Co Co Co Co Co Co Co Co Co Co Co Co Co Co Co Co Co Co Co Co Co Co Co", "substrate_atoms": 40, "positions_from_the_learned_potential_A": [[-4.43, 5.92, 7.65], [-2.22, 4.46, 6.93], [-2.22, 3.23, 9.23], [-4.43, 1.75, 9.29], [-4.43, 0.0, 11.5], [-2.22, 4.65, 11.5], [-2.22, 3.19, 13.71], [-4.43, 1.73, 13.71], [-4.43, 0.0, 15.93], [-2.22, 4.65, 15.93], [-2.22, 3.19, 18.14], [-4.43, 1.73, 18.14], [-4.43, 0.0, 20.36], [-2.22, 4.65, 20.36], [-2.29, 3.1, 22.5], [-4.46, 1.63, 22.66], [-4.47, 0.03, 25.07], [-2.24, 4.75, 24.6], [-2.04, 4.15, 27.08], [-4.29, 2.17, 26.93], [-0.0, 5.92, 7.65], [-6.65, 4.46, 6.93], [-6.65, 3.23, 9.23], [-0.0, 1.75, 9.29], [0.0, 0.0, 11.5], [-6.65, 4.65, 11.5], [-6.65, 3.19, 13.71], [0.0, 1.73, 13.71], [0.0, 0.0, 15.93], [-6.65, 4.65, 15.93], [-6.65, 3.19, 18.14], [0.0, 1.73, 18.14], [0.0, 0.0, 20.36], [-6.65, 4.65, 20.36], [-6.58, 3.21, 22.55], [-8.84, 1.81, 22.53], [-8.8, 6.28, 24.5], [-6.62, 4.61, 24.82], [-6.95, 3.22, 27.03], [-0.16, 1.31, 26.97], [-1.25, 0.23, 39.15], [-2.33, 5.65, 37.12], [-1.25, 0.23, 35.1], [-2.33, 5.65, 33.07], [-1.25, 0.23, 31.04], [-2.33, 5.65, 29.01], [-2.86, 1.97, 39.15], [-3.94, 1.01, 37.12], [-2.86, 1.97, 35.1], [-3.94, 1.01, 33.07], [-2.86, 1.97, 31.04], [-3.94, 1.01, 29.01], [-2.06, 4.29, 39.15], [-3.13, 3.33, 37.12], [-2.06, 4.29, 35.1], [-3.13, 3.33, 33.07], [-2.06, 4.29, 31.04], [-3.13, 3.33, 29.01], [-5.28, 1.39, 39.15], [-6.35, 0.43, 37.12], [-5.28, 1.39, 35.1], [-6.35, 0.43, 33.07], [-5.28, 1.39, 31.04], [-6.35, 0.43, 29.01], [-4.47, 3.71, 39.15], [-5.55, 2.75, 37.12], [-4.47, 3.71, 35.1], [-5.55, 2.75, 33.07], [-4.47, 3.71, 31.04], [-5.55, 2.75, 29.01], [-3.67, 6.03, 39.15], [-4.74, 5.07, 37.12], [-3.67, 6.03, 35.1], [-4.74, 5.07, 33.07], [-3.67, 6.03, 31.04], [-4.74, 5.07, 29.01], [-7.7, 0.81, 39.15], [-8.77, 6.23, 37.12], [-7.7, 0.81, 35.1], [-8.77, 6.23, 33.07], [-7.7, 0.81, 31.04], [-8.77, 6.23, 29.01], [-6.89, 3.13, 39.15], [-7.96, 2.17, 37.12], [-6.89, 3.13, 35.1], [-7.96, 2.17, 33.07], [-6.89, 3.13, 31.04], [-7.96, 2.17, 29.01], [-6.09, 5.45, 39.15], [-7.16, 4.49, 37.12], [-6.09, 5.45, 35.1], [-7.16, 4.49, 33.07], [-6.09, 5.45, 31.04], [-7.16, 4.49, 29.01], [-0.45, 2.55, 39.15], [-1.52, 1.59, 37.12], [-0.45, 2.55, 35.1], [-1.52, 1.59, 33.07], [-0.45, 2.55, 31.04], [-1.52, 1.59, 29.01], [-8.5, 4.87, 39.15], [-0.72, 3.91, 37.12], [-8.5, 4.87, 35.1], [-0.72, 3.91, 33.07], [-8.5, 4.87, 31.04], [-0.72, 3.91, 29.01]], "relaxed_positions_A": [[-4.43, 5.92, 7.65], [-2.22, 4.46, 6.93], [-2.22, 3.23, 9.23], [-4.43, 1.75, 9.29], [-4.43, 0.0, 11.5], [-2.22, 4.65, 11.5], [-2.22, 3.19, 13.71], [-4.43, 1.73, 13.71], [-4.43, 0.0, 15.93], [-2.22, 4.65, 15.93], [-2.22, 3.19, 18.14], [-4.43, 1.73, 18.14], [-4.43, 0.0, 20.36], [-2.22, 4.65, 20.36], [-2.29, 3.11, 22.51], [-4.46, 1.64, 22.64], [-4.45, 0.02, 25.02], [-2.22, 4.76, 24.58], [-2.01, 3.97, 27.02], [-4.3, 2.16, 26.87], [-0.0, 5.92, 7.65], [-6.65, 4.46, 6.93], [-6.65, 3.23, 9.23], [-0.0, 1.75, 9.29], [0.0, 0.0, 11.5], [-6.65, 4.65, 11.5], [-6.65, 3.19, 13.71], [0.0, 1.73, 13.71], [0.0, 0.0, 15.93], [-6.65, 4.65, 15.93], [-6.65, 3.19, 18.14], [0.0, 1.73, 18.14], [0.0, 0.0, 20.36], [-6.65, 4.65, 20.36], [-6.57, 3.19, 22.55], [-8.84, 1.81, 22.51], [-8.77, 6.29, 24.51], [-6.61, 4.62, 24.78], [-6.94, 3.3, 27.04], [-0.19, 1.51, 26.83], [-1.27, 0.2, 39.13], [-2.34, 5.62, 37.1], [-1.27, 0.2, 35.07], [-2.3, 5.67, 33.09], [-1.28, 0.18, 30.99], [-2.33, 5.62, 29.04], [-2.88, 1.94, 39.13], [-3.95, 0.98, 37.1], [-2.88, 1.94, 35.07], [-3.92, 1.03, 33.1], [-2.89, 1.92, 31.04], [-3.93, 0.96, 29.09], [-2.07, 4.26, 39.13], [-3.14, 3.3, 37.1], [-2.07, 4.26, 35.07], [-3.1, 3.35, 33.09], [-2.09, 4.24, 31.01], [-3.16, 3.32, 29.08], [-5.29, 1.36, 39.13], [-6.37, 0.4, 37.1], [-5.29, 1.36, 35.07], [-6.34, 0.46, 33.1], [-5.31, 1.35, 31.03], [-6.35, 0.42, 29.1], [-4.49, 3.68, 39.13], [-5.56, 2.72, 37.1], [-4.49, 3.68, 35.07], [-5.53, 2.78, 33.1], [-4.51, 3.66, 31.03], [-5.56, 2.76, 29.07], [-3.68, 6.0, 39.13], [-4.76, 5.04, 37.1], [-3.68, 6.0, 35.07], [-4.72, 5.09, 33.1], [-3.69, 5.98, 31.04], [-4.75, 5.07, 29.11], [-7.71, 0.78, 39.13], [-8.78, 6.2, 37.1], [-7.71, 0.78, 35.07], [-8.75, 6.26, 33.09], [-7.74, 0.76, 31.01], [-8.77, 6.25, 28.98], [-6.9, 3.1, 39.13], [-7.98, 2.14, 37.1], [-6.9, 3.1, 35.07], [-7.95, 2.19, 33.1], [-6.92, 3.09, 31.05], [-7.95, 2.2, 29.08], [-6.1, 5.42, 39.13], [-7.17, 4.46, 37.1], [-6.1, 5.42, 35.07], [-7.14, 4.52, 33.1], [-6.1, 5.42, 31.06], [-7.16, 4.55, 29.15], [-0.46, 2.52, 39.13], [-1.53, 1.56, 37.1], [-0.46, 2.52, 35.07], [-1.5, 1.61, 33.09], [-0.48, 2.5, 31.04], [-1.53, 1.6, 29.09], [-8.52, 4.84, 39.13], [-0.73, 3.88, 37.1], [-8.52, 4.84, 35.07], [-0.69, 3.93, 33.09], [-8.54, 4.84, 31.05], [-0.67, 3.94, 29.08]], "largest_force_eV_per_A": 0.057}, "run_times": ["structure search with the learned potential PET-MAD and D3 (106 atoms): 136 s on 16 vCPUs (Intel Xeon).", "r²SCAN+rVV10 potentials and edges of a bulk crystal in our DFT code (4 atoms): 5 s on 16 vCPUs (AMD EPYC).", "HSE06 band edges of a bulk crystal in our DFT code (4 atoms): 8 s on 16 vCPUs (AMD EPYC).", "r²SCAN+rVV10 relaxation of a slab in our DFT code, 5 runs (40 to 106 atoms): 38 to 2,922 s each on 16 vCPUs (Intel Xeon).", "r²SCAN+rVV10 single point of a slab in our DFT code, 2 runs (106 atoms): 607 to 709 s each on 60 vCPUs (Intel Xeon).", "r²SCAN+rVV10 single point of a slab in our DFT code, 3 runs (40 to 66 atoms): 67 to 206 s each on 16 vCPUs (Intel Xeon)."]}